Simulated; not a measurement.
{"formula": "Ba2Ti7O16", "space_group": "R-3", "property": "effective masses", "method": {"name": "r²SCAN without spin–orbit coupling or phonons, as the bare bands' conductivity masses, averaged over each edge's carriers at 300 K", "program": "The DFT code and BoltzTraP2 26.3.1"}, "notes": ["A carrier's mass is the harmonic mean over directions.", "The distance to the next band is the least at one k-point, among the states within 0.1 eV of the edge.", "Coordinates of k are in the reciprocal axes of the conventional cell.", "The remaining notes are on the crystal's structure and ground state.", "The gap in r²SCAN is typically 20 to 30% too narrow, by our tests."], "caution": "Some of these results are doubtful; see the notes after them.", "values": {"electron_mass_mₑ": 7.1, "electron_masses_by_direction_mₑ": {"in the ab plane": 9.6, "along c": 4.7}, "electron_density_of_states_mass_mₑ": 17, "effective_density_of_conduction_states_at_300_K_per_cm3": 1.8e+21, "conduction_bottom_at": "near k = (0.62, −0.33, 0.67)", "distance_to_the_next_conduction_band_eV": 0.0, "hole_mass_mₑ": 3.3, "hole_masses_by_direction_mₑ": {"in the ab plane": 3.5, "along c": 3.1}, "hole_density_of_states_mass_mₑ": 6.9, "effective_density_of_valence_states_at_300_K_per_cm3": 4.5e+20, "valence_top_at": "Γ", "distance_to_the_next_valence_band_eV": 0.0}, "structure": {"cell": {"a": 6.168, "c": 25.366}, "sites": [["Ba", "6c", 0, 0, 0.3337], ["Ti", "3a", 0, 0, 0], ["Ti", "18f", 0.0021, 0.3681, 0.8818], ["O", "6c", 0, 0, 0.2301], ["O", "6c", 0, 0, 0.436], ["O", "18f", 0.0057, 0.2589, 0.9526], ["O", "18f", 0.0161, 0.2803, 0.138]], "relaxed_in": "r²SCAN", "starting_structure": "a guess, made by putting other elements into a known structure and scaling its cell"}, "ground_state": {"method": "r²SCAN", "program": "dft", "energy_above_hull_meV_per_atom": 146, "magnetic_order": "none"}, "notes_on_the_results": {"notes": ["Two bands meet at the valence top."], "on_the_method": {"known_error": "We have no test on bands as narrow as its electrons' and holes', whose masses depend strongly on the functional, and whose real carriers often hop as small polarons."}}, "run_times": {"this_property": ["r²SCAN single point with band energies, 5 runs (25 atoms, 32 k-points): from 8 s (bands at 35 k-points) to 31 s (bands at 320 k-points) on 16 vCPUs (AMD EPYC), summing to 1.9 min.", "r²SCAN single point with band energies (25 atoms, 32 k-points, bands at 1 k-point): 7 s on 4 vCPUs (AMD EPYC).", "BoltzTraP2, band interpolation and Boltzmann transport (25 atoms, 11 bands, 538 irreducible k-points): 9 s on 4 vCPUs (AMD EPYC).", "Together these used 31 vCPU-minutes."]}}